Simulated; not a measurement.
{"series": "Adsorption of the compounds MCp2 on fluorinated rutile TiO₂(110), with 5.2 terminal F and 5.2 bridging F per nm²", "what_changes": "the central atom M", "about": "These values are gathered from the members' own records, and the series may have further members that aren't given here. A pair of members is compared in the methods that have both. The methods disagree on it if two put it in opposite orders, each by more than any stated margin, and it's otherwise too close to tell if one is within that margin. Signs are counted likewise. A percentage is null where the mean size is within the margin. Agreement between methods doesn't show that they're right.", "quantities": [{"quantity": "adsorption energy, in eV", "methods_and_checks": ["Plane-wave PAW DFT, with one adsorbate in a periodic slab's cell. A learned potential proposed the poses, r²SCAN+rVV10 relaxed the best, and the other functionals took its lowest structure, which they relaxed again on metals and left as it was elsewhere, so another form may be lower in them. Each value is for the lowest structure found in which the adsorbate stays whole, counted from the clean slab and the free adsorbate, and is negative for binding. A member that reacted in every start, or in effect in its lowest structure, is missing. Reactions weren't searched for and no barrier was calculated, so a member with no remark on a lower product may be only metastable too. Members can also differ in their cell, as each one's coverage shows, and unlike surfaces in their slab's thickness and in how fully they're ended."], "members": [{"member": "MgCp2", "note": "0.9 per nm²; Mg bonded to the surface's F at 1.96 Å, with 4 Mg–C bonds much stretched; counted from a metastable form of the clean slab; its class is unchecked against measurements; its own record has a doubt", "r²SCAN+rVV10": -1.74, "rev-vdW-DF2": -1.57, "RPBE-D3": -1.7, "HSE06-D3": -1.57}, {"member": "CoCp2", "note": "0.9 per nm²; no bond to the surface; counted from a metastable form of the clean slab; this state may have a partly filled band, so its energy may depend more than usual on the coverage; its class is unchecked against measurements; its own record has a doubt", "r²SCAN+rVV10": -2.77, "rev-vdW-DF2": -2.73, "RPBE-D3": -2.75, "HSE06-D3": -2.29}, {"member": "RuCp2", "note": "0.9 per nm²; no bond to the surface; counted from a metastable form of the clean slab; its class is unchecked against measurements; its own record has a doubt", "r²SCAN+rVV10": -1.03, "rev-vdW-DF2": -0.95, "RPBE-D3": -1.08, "HSE06-D3": -0.81}], "agreement": {"margin": 0.05, "all methods": {"on_each_member's_sign": {"agree": 3, "disagree": 0}, "on_each_pair's_order": {"agree": 3, "disagree": 0}}, "rev-vdW-DF2 against r²SCAN+rVV10": {"on_each_member's_sign": {"agree": 3, "disagree": 0}, "on_each_pair's_order": {"agree": 3, "disagree": 0}, "mean_difference": 0.0967, "mean_absolute_difference_as_percent_of_the_mean_size": 5.2, "mean_absolute_difference_in_changes_between_members_as_percent_of_their_mean_size": 7.5}, "RPBE-D3 against r²SCAN+rVV10": {"on_each_member's_sign": {"agree": 3, "disagree": 0}, "on_each_pair's_order": {"agree": 3, "disagree": 0}, "mean_difference": 0.00333, "mean_absolute_difference_as_percent_of_the_mean_size": 2.0, "mean_absolute_difference_in_changes_between_members_as_percent_of_their_mean_size": 5.2}, "HSE06-D3 against r²SCAN+rVV10": {"on_each_member's_sign": {"agree": 3, "disagree": 0}, "on_each_pair's_order": {"agree": 3, "disagree": 0}, "mean_difference": 0.29, "mean_absolute_difference_as_percent_of_the_mean_size": 15.7, "mean_absolute_difference_in_changes_between_members_as_percent_of_their_mean_size": 17.8}}}]}